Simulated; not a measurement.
{"formula": "CaIn2O4", "space_group": "Cmcm", "property": "phonon spectrum", "method": {"name": "harmonic phonons by finite displacements in r²SCAN", "program": "The DFT code for the forces and phonopy 4.13 for the interpolation, with our own scripts for the force constants and sums", "known_error": "In our tests of r²SCAN on insulators without moments, the highest optical frequency at Γ, without any longitudinal shift, was typically 1.3% from the measured one (91 crystals) and the entropy at 298 K 1.2% (62), with nine in ten within about 6 and 4%, but one soft polar mode was 30% too low."}, "notes": ["The force constants are from frozen waves at 12 distinct wavevectors, on a superlattice that is at least 14 Å across.", "The LO–TO splitting is from Born charges and ε∞ found by perturbation theory with r²SCAN.", "The optical frequencies at Γ are without the shift of the longitudinal modes.", "The sums over the modes are given whether or not the crystal survives to each temperature, and leave out anharmonicity and thermal expansion.", "An instability between the calculated wavevectors could be missed, as could a weak one to a uniform strain.", "The Debye temperature is that of a Debye spectrum with the same mean frequency, and can lie far from the usual one, which rests on the sound waves.", "The dispersion's lines are in the reciprocal axes of the conventional cell, and run from Γ up to the wave that doubles the primitive cell. A point with * is interpolated, which is least sure for the lowest branches, and can make a real mode imaginary. At ζ = 0 the longitudinal modes have their shift for that direction.", "Wavevectors q are in the reciprocal axes of the conventional cell. After ≡ comes the shortest equivalent one.", "The remaining notes are on the crystal's structure and ground state.", "The gap of an oxide of Zn, Cd, In or tetravalent Sn in r²SCAN is often half the real one."], "caution": "The crystal's structure or ground state is in some doubt; see the notes after the results.", "structure": {"cell": {"a": 3.201, "b": 10.573, "c": 10.459}, "sites": [["Ca", "4c", 0, 0.1118, 0.25], ["In", "8f", 0, 0.3659, 0.0725], ["O", "4a", 0, 0, 0], ["O", "4c", 0, 0.4568, 0.25], ["O", "8f", 0, 0.2727, 0.6125]], "relaxed_in": "r²SCAN", "starting_structure": "a guess, made by putting other elements into another crystal's structure, and relaxing or resizing it with learned potentials"}, "values": {"has_imaginary_modes": false, "highest_frequency_cm-1": 642, "optical_frequencies_at_gamma_cm-1": [54, 63, 111, 113, 137, 137, 150, 150, 154, 159, 203, 206, 219, 235, 259, 280, 294, 305, 312, 319, 325, 326, 327, 341, 354, 359, 363, 374, 381, 387, 431, 476, 487, 488, 514, 525, 547, 588, 633], "highest_longitudinal_frequency_at_gamma_cm-1": 642, "frequencies_at_zone_boundary_cm-1": {"q = (0, 0, 1/2)": [38, 38, 54, 54, 94, 94, 112, 112, 137, 137, 167, 167, 188, 188, 212, 212, 251, 251, 294, 294, 301, 301, 324, 324, 334, 334, 351, 351, 364, 364, 385, 385, 428, 428, 489, 489, 517, 517, 541, 541, 638, 638], "q = (1, 0, 0) ≡ (0, 1, 0)": [78, 80, 81, 95, 99, 105, 112, 117, 122, 133, 136, 140, 169, 183, 197, 201, 242, 271, 280, 287, 294, 300, 305, 318, 321, 335, 337, 362, 393, 400, 404, 409, 410, 440, 447, 501, 536, 544, 551, 569, 603, 603], "q = (1, 0, 1/2) ≡ (0, 1, 1/2)": [79, 79, 89, 89, 102, 102, 109, 109, 128, 128, 138, 138, 184, 184, 203, 203, 240, 240, 289, 289, 294, 294, 313, 313, 330, 330, 376, 376, 391, 391, 397, 397, 408, 408, 488, 488, 540, 540, 551, 551, 608, 608], "q = (1/2, 1/2, 1/2)": [109, 109, 127, 127, 139, 139, 152, 152, 162, 162, 187, 187, 210, 210, 243, 243, 247, 247, 313, 313, 326, 326, 356, 356, 369, 369, 396, 396, 402, 402, 428, 428, 439, 439, 464, 464, 503, 503, 517, 517, 577, 577], "q = (1/2, 1/2, 0)": [109, 110, 120, 120, 136, 147, 152, 154, 155, 164, 182, 199, 202, 213, 242, 244, 245, 249, 306, 316, 324, 330, 351, 360, 364, 373, 389, 390, 390, 401, 430, 438, 447, 457, 462, 476, 482, 489, 518, 534, 563, 585]}, "dispersion_cm-1": {"(ζ, 0, 0)": {"ζ = 0": [0, 0, 0, 54, 63, 111, 113, 137, 139, 150, 150, 154, 159, 203, 206, 219, 235, 259, 279, 305, 312, 319, 319, 325, 326, 340, 354, 359, 363, 374, 381, 387, 431, 476, 487, 488, 514, 525, 547, 568, 588, 633], "ζ = 1/2*": [102, 114, 117, 126, 143, 145, 147, 149, 163, 169, 175, 201, 203, 204, 245, 245, 248, 248, 309, 317, 334, 341, 346, 352, 359, 361, 381, 383, 402, 418, 425, 435, 450, 457, 461, 474, 485, 487, 521, 532, 563, 585], "ζ = 1": [78, 80, 81, 95, 99, 105, 112, 117, 122, 133, 136, 140, 169, 183, 197, 201, 242, 271, 280, 287, 294, 300, 305, 318, 321, 335, 337, 362, 393, 400, 404, 409, 410, 440, 447, 501, 536, 544, 551, 569, 603, 603]}, "(0, ζ, 0)": {"ζ = 0": [0, 0, 0, 54, 63, 111, 113, 137, 137, 150, 154, 156, 159, 203, 206, 234, 235, 259, 292, 294, 305, 312, 319, 325, 326, 327, 341, 354, 363, 374, 381, 387, 428, 476, 487, 488, 513, 525, 547, 580, 588, 633], "ζ = 1/2*": [49, 54, 65, 87, 99, 109, 109, 110, 118, 136, 139, 149, 167, 201, 202, 226, 228, 279, 282, 287, 292, 308, 311, 319, 328, 334, 336, 363, 383, 383, 388, 395, 418, 463, 465, 497, 523, 536, 550, 575, 591, 621], "ζ = 1": [78, 80, 81, 95, 99, 105, 112, 117, 122, 133, 136, 140, 169, 183, 197, 201, 242, 271, 280, 287, 294, 300, 305, 318, 321, 335, 337, 362, 393, 400, 404, 409, 410, 440, 447, 501, 536, 544, 551, 569, 603, 603]}, "(0, 0, ζ)": {"ζ = 0": [0, 0, 0, 54, 82, 111, 113, 137, 137, 150, 150, 154, 198, 203, 206, 219, 235, 259, 279, 294, 305, 312, 319, 325, 327, 333, 341, 354, 359, 374, 381, 387, 430, 431, 487, 488, 514, 525, 532, 547, 633, 642], "ζ = 1/4*": [21, 28, 49, 50, 74, 112, 113, 129, 137, 137, 160, 161, 192, 198, 207, 217, 241, 257, 285, 296, 302, 307, 321, 326, 328, 339, 340, 356, 357, 373, 382, 387, 429, 429, 488, 489, 514, 522, 535, 545, 634, 641], "ζ = 1/2": [38, 38, 54, 54, 94, 94, 112, 112, 137, 137, 167, 167, 188, 188, 212, 212, 251, 251, 294, 294, 301, 301, 324, 324, 334, 334, 351, 351, 364, 364, 385, 385, 428, 428, 489, 489, 517, 517, 541, 541, 638, 638]}}, "density_of_states": {"bin_width_cm-1": 40, "percent_of_modes": [0, 2, 9, 12, 9, 6, 6, 5, 12, 9, 7, 6, 6, 5, 3, 2]}, "mean_frequency_cm-1": 309, "mean_frequency_by_element_cm-1": {"Ca": 221, "In": 174, "O": 398}, "debye_temperature_of_the_mean_frequency_K": 592, "widest_gap_cm-1": 0, "zero_point_energy_meV_per_atom": 57.4, "vibrational_free_energy_meV_per_atom": {"50 K": 57, "100 K": 56, "200 K": 46, "298 K": 28, "600 K": -65, "1000 K": -244}, "vibrational_entropy_J_per_K_mol_atoms": {"50 K": 1.2, "100 K": 5.0, "200 K": 13.7, "298 K": 21.2, "600 K": 36.7, "1000 K": 49.0}, "isochoric_heat_capacity_J_per_K_mol_atoms": {"50 K": 3.0, "100 K": 8.6, "200 K": 16.6, "298 K": 20.3, "600 K": 23.6, "1000 K": 24.4}, "isochoric_specific_heat_at_298_K_J_per_g_K": 0.426, "mean_on_site_force_constant_N_per_m": {"Ca": 134, "In": 262, "O": 163}, "rms_displacement_along_one_axis_at_298_K_Å": {"Ca": 0.082, "In": 0.065, "O": 0.079}, "rms_displacement_along_one_axis_at_0_K_Å": {"Ca": 0.048, "In": 0.032, "O": 0.056}, "rms_displacement_by_axis_at_298_K_Å": {"Ca": {"a": 0.07, "b": 0.077, "c": 0.097}, "In": {"a": 0.065, "b": 0.063, "c": 0.066}, "O": {"a": 0.076, "b": 0.077, "c": 0.083}}}, "ground_state": {"method": "r²SCAN", "program": "dft", "energy_above_hull_meV_per_atom": 14, "magnetic_order": "none"}, "notes_on_the_results": {"notes": ["The zone's boundary is listed only where a wave doubles the cell. The softest mode there has 77% of its kinetic energy on In and 16% on O, and moves the atoms mostly along a.", "The spectrum has no gap wider than 6 cm⁻¹.", "The remaining notes are on the crystal's structure and ground state.", "The crystal lies 14 meV per atom above another structure of this formula, one built by analogy with a form of SrIn₂O₄, in space group Pnma."]}, "run_times": {"this_property": ["r²SCAN single point (14 atoms, 192 k-points): 23 s on 4 vCPUs (AMD EPYC).", "r²SCAN single point, 115 runs: from 12 s (14 atoms, 192 k-points) to 2.1 min (84 atoms, 32 k-points) on 16 vCPUs, summing to 96 min.", "r²SCAN DFPT permittivity and Born charges with their ground state (14 atoms, 80 k-points, further k-points of its own for the field's response): 37 s on 16 vCPUs (AMD EPYC).", "phonopy, phonon spectrum and thermal properties from given force constants (14 atoms): 9 s on 4 vCPUs (Intel Xeon).", "phonopy, phonon density of states from given force constants (14 atoms): 4 s on 4 vCPUs (Intel Xeon).", "phonopy, phonon dispersion from given force constants (14 atoms): 2 s on 4 vCPUs (Intel Xeon).", "Together these used 26 vCPU-hours."]}}